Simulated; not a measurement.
{"formula": "Ca2PtSn3", "space_group": "Fmmm", "property": "orbital make-up of the electronic states", "method": {"name": "r²SCAN, with Löwdin's projections of the states", "program": "our DFT code", "known_error": "In our tests on 61 crystals, our DFT code and VASP agreed within 0.05 eV on a centre and 1 point on a share nine times in ten, but another choice of orbitals often changes a share by 10 to 60% of itself, and typically moves a centre by 0.1 eV, or by 0.3 for an early metal's d and 0.7 for a metal's p."}, "notes": ["Our DFT code projects the states on free atoms' orbitals, made orthogonal by Löwdin's method, and our own script averages over energy, so counts and shares are approximate.", "A shell's centre is the mean energy of the middle 80% of its filled states, over all its element's atoms, and its marks are the means around their 10% and 90% points. Its count includes its share of the bonds, so a formally empty shell has one too.", "Energies are from the Fermi level, and states are counted down to −12 eV, or −17 for Sn 5s and Sn 5p. A shell may have gaps between its marks, so its centre is a mean and needn't be a level. Weight in a distant band can pull a mark far out, and the centre too.", "Densities of states are of both spins, and are converged to about 5%, except beside narrow peaks and in dips. Those at the Fermi level are averaged over about 0.1 eV, so beside a steep edge they take in its tail.", "The rest of the states lies in shells that aren't named, such as most elements' outer s, or in no orbital, as between the atoms. Most metals' empty p shells aren't projected on, so their neighbours' counts and shares take in part of that weight.", "The empty d shell of Ca is projected on for the shares, and not for the counts.", "The d shell of Ca is wide enough to take in part of the neighbours' states, so its weight at the Fermi level can be too high.", "These states are calculated without spin–orbit coupling, which would split Pt 5d and Sn 5p."], "values": {"filled_shells": {"Pt 5d": {"electrons_per_atom": 9.3, "centre_eV": -3.06, "lower_mark_eV": -4.4, "upper_mark_eV": -1.7}, "Sn 5s": {"electrons_per_atom": 1.5, "centre_eV": -7.78, "lower_mark_eV": -9.8, "upper_mark_eV": -2.9}, "Sn 5p": {"electrons_per_atom": 3.2, "centre_eV": -2.75, "lower_mark_eV": -6.4, "upper_mark_eV": -0.5}}, "states_at_the_fermi_level_per_eV_per_atom": 0.36, "mean_states_per_eV_per_atom_in_ranges_from_the_fermi_level": {"−1.5 to 0 eV": 0.48, "−0.3 to 0 eV": 0.42, "0 to 0.3 eV": 0.32, "0 to 1.5 eV": 0.35}, "shares_at_the_fermi_level_percent": {"Sn 5p": 56, "Ca 3d": 26, "Pt 5d": 10, "Sn 5s": 1, "the rest": 8}, "states_at_the_fermi_level_per_eV_per_atom_of_its_element": {"Ca 3d": 0.28, "Pt 5d": 0.21, "Sn 5s": 0.007, "Sn 5p": 0.4}}, "structure": {"cell": {"a": 9.313, "b": 8.669, "c": 16.04}, "sites": [["Ca", "8f", 0.25, 0.25, 0.25], ["Ca", "8h", 0, 0.2399, 0], ["Pt", "8i", 0, 0, 0.1653], ["Sn", "8i", 0, 0, 0.3261], ["Sn", "16n", 0.2574, 0, 0.4133]], "relaxed_in": "r²SCAN", "starting_structure": "a guess, made by putting other elements into a known structure and scaling its cell"}, "ground_state": {"method": "r²SCAN", "program": "our DFT code", "energy_above_hull_meV_per_atom": 111, "magnetic_order": "none"}, "notes_on_the_results": {"notes": ["Within 1.5 eV of the Fermi level the density of states, per eV and atom and averaged over about 0.1 eV, is highest (0.76) at −1.45 eV. Within 1.5 eV of the Fermi level it is lowest (0.26) at +0.50 eV."]}, "run_times": {"this_property": ["Our DFT code, r²SCAN single point with density of states, 2 runs (12 atoms, 6×6×6 k-mesh, 11×11×11 k-mesh for the density of states): 62 to 63 s each on 16 vCPUs (Intel Xeon).", "Of these, the runs added for the analysis of the shells (methods run: r²SCAN) used 17 vCPU-minutes.", "Of these, the runs added for the analysis of the Fermi level (methods run: r²SCAN) used 17 vCPU-minutes.", "A calculation may also rest on runs that weren't added for it."]}}